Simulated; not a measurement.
{"formula": "Sr3Ga2(SeO3)6", "space_group": "R-3c", "property": "effective masses", "method": {"name": "r²SCAN without spin–orbit coupling or phonons, as the bare bands' conductivity masses, averaged over each edge's carriers at 300 K", "program": "The DFT code and BoltzTraP2 26.3.1", "known_error": "We have no test on bands as narrow as its holes', whose masses depend strongly on the functional, and whose real carriers often hop as small polarons, while in our tests the electrons' masses of 12 semiconductors were 8% off HSE06's."}, "notes": ["A carrier's mass is the harmonic mean over directions.", "The distance to the next band is the least at one k-point, among the states within 0.1 eV of the edge.", "A density-of-states mass gives the effective density of states at 300 K, and can lie under the conductivity mass where a band isn't parabolic.", "Coordinates of k are in the reciprocal axes of the conventional cell.", "The remaining notes are on the crystal's structure and ground state.", "The gap in r²SCAN is typically 20 to 30% too narrow, by our tests."], "structure": {"cell": {"a": 8.781, "c": 38.931}, "sites": [["Sr", "18e", 0.4131, 0, 0.25], ["Ga", "6a", 0, 0, 0.25], ["Ga", "6b", 0, 0, 0], ["Se", "36f", 0.0007, 0.2833, 0.6953], ["O", "36f", 0.0335, 0.1918, 0.0313], ["O", "36f", 0.0607, 0.2376, 0.3874], ["O", "36f", 0.0939, 0.2114, 0.2199]], "relaxed_in": "r²SCAN", "starting_structure": "a guess, made by putting other elements into another crystal's structure, and relaxing or resizing it with learned potentials"}, "values": {"electron_mass_mₑ": 1.8, "electron_masses_by_direction_mₑ": {"in the ab plane": 1.4, "along c": 4.9}, "electron_density_of_states_mass_mₑ": 2.5, "effective_density_of_conduction_states_at_300_K_per_cm3": 1e+20, "conduction_bottom_at": "Γ", "distance_to_the_next_conduction_band_eV": 0.0, "hole_mass_mₑ": 17, "hole_masses_by_direction_mₑ": {"in the ab plane": 13, "along c": 37}, "hole_density_of_states_mass_mₑ": 14, "effective_density_of_valence_states_at_300_K_per_cm3": 1.3e+21, "valence_top_at": "zone-boundary point k = (0, 0.5, 1)", "distance_to_the_next_valence_band_eV": 0.0}, "ground_state": {"method": "r²SCAN", "program": "dft", "energy_above_hull_meV_per_atom": 0, "magnetic_order": "none"}, "run_times": {"this_property": ["r²SCAN single point with band energies, 7 runs (58 atoms, 16 k-points): from 10 s (bands at 1 k-point) to 5.4 min (bands at 320 k-points) on 16 vCPUs (AMD EPYC), summing to 13 min.", "BoltzTraP2, band interpolation and Boltzmann transport (58 atoms, 12 bands, 148 irreducible k-points): 7 s on 4 vCPUs (AMD EPYC).", "Together these used 3.5 vCPU-hours."]}}